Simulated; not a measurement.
{"film": "amorphous Ga–Zn oxide (Ga:Zn = 1:1)", "defect": "one H in an oxygen vacancy", "series": "Single H atoms in oxygen vacancies in amorphous Ga–Zn oxide (Ga:Zn = 1:1), from site to site", "method": "Plane-wave PAW DFT in our DFT code, at the one k-point (¼, ¼, ¼) and at the film's own fixed lattice. r²SCAN found the structures, with the middle of a smooth cutoff at 330 eV in the searches and then at 540 eV. HSE06, DD-PBE0 and HISS are single points at those structures, at 510 eV. DD-PBE0 has 1/ε∞ = 0.306 of exact exchange, by the film's calculated ε∞, and HISS is a double range-separated hybrid. An even number of electrons was relaxed without spin, and then tested for a lower magnetic state in r²SCAN, but in the hybrids only at saddles with a narrow gap. \"HSE06, relaxed\" is no single point, but has each structure converged again in HSE06. At each charge DFT relaxed starting structures about the site, and for a full shell that stayed there a learned potential proposed more. The lowest form at the site was taken, which needn't be the lowest in the cell. Where hops were searched, it then settled, step by step, into any lower minimum that it reaches with its electrons kept, either over less than 0.2 eV or, if that minimum is no hop away, by a way no higher than its lowest hop. Values are for the settled form unless they say otherwise. Only forms with the H on metal were searched, and a hydroxyl beside trapped electrons may lie lower. Further electrons count as the defect's if a metal within 4.2 Å of the H has a good share of them, so their trap may be a new bond beside it. Some starts at −1 moved metals or an O by 1 to 3 Å to make room for one, and how fast such a form arises is unknown. The learned potential followed up only the first round of those starts, and only where that gave a new or lower form. A hop moves an O or H by over 1.5 Å to another site, or changes what an H is bonded to. It keeps any trapped electrons at every minimum and saddle on its way, and in r²SCAN has a barrier back of at least 0.15 eV. Its barrier is r²SCAN's highest saddle over the start, with no zero-point energy or correction for images. Where it has several, those within 0.1 eV of that one were tested too, and some lower ones, as where its prefactor is large. Its rate adds the waiting time over any of them that lengthens the wait by a quarter or more in some method. An untested one may still be the slowest. A rate is along that one way, and counts no time in any minimum but the start. A hop's end may fall further. A single hop may be undone, so these aren't the activation energies of diffusion. Climbing-image nudged elastic bands (NEBs) ran towards the likeliest neighbouring minima. A saddle was sought at each hump, and any that converged was relaxed down both sides, until saddles, or NEBs with no hump, joined the two ends, or a few rounds had run. The lowest hops found are given, with each sort of end in turn. Rates are from harmonic transition-state theory with quantum modes and no thermal expansion, times Skodje and Truhlar's tunnelling factor for a parabolic barrier. A prefactor is one saddle's rate divided by exp(−barrier/kT), so it includes the zero-point energy, which the barrier leaves out. Every method's rate has r²SCAN's prefactor, in which any other mode within 15 cm⁻¹ of zero counts as 15. The modes are the whole cell's, at the lower cutoff. Structures and charges are r²SCAN's. In, Ga and Zn count as bonded to O within 2.65, 2.35 and 2.5 Å, and to H within 2.45, 2.2 and 2.25. A bond to O is broken or made if it passes that by 0.15 Å on both sides. Coordinates are in Å from the O, the vacant site, the H or the middle of two H.", "film's_making": "The film is modelled by 8 cubic, periodic and stoichiometric cells of 162 atoms, with no surface and no hydrogen of their own. A learned potential cooled each from a melt, at 10 K/ps from 1,900 to 700 K, at no pressure. r²SCAN relaxed the cells to zero pressure, though a cube keeps a shear stress of about 1 GPa, and aged them: it put a vacancy (neutral, and +2) or a proton at each O, or a hydride beside each metal atom, relaxed, undid that and relaxed again, and kept any form that was over 0.04 eV lower with no O–O or metal–metal bond. A wider search can still find lower ones. A sputtered or ALD film isn't made so, and its structure may differ.", "known_errors": "At 34 sites r²SCAN's search was repeated with twice the effort and another seed. Of their 50 lowest barriers, 37 stayed within 0.05 eV. The rest moved by a median of 24%, and three several-fold, mostly as the defect began in another form. At the full cutoff and with opposite finite differences, 12 hops' r²SCAN prefactors moved by 0.08 of a decade (root mean square; 20%), but the harmonic approximation itself wasn't tested. Converged again in cells eight times as large, in r²SCAN at the lower cutoff, 61 barriers moved by 0.10 eV (root mean square; 12% of their mean), and most where the defect rearranges the film widely. Nine more had saddles whose filled level lay over r²SCAN's conduction edge or within 0.3 eV of it, and at least four of those ionised. Even with their electrons kept at the defect, the nine fell by 25% on average (17% in HSE06 at those structures), and two by over 75%. At the same structures, 31 r²SCAN barriers differed in VASP by 0.05 eV (root mean square; 6%). Against the RPA at the same structures, 36 barriers of defects with H were on average 12% lower in r²SCAN, and 7 to 8% in HSE06 and DD-PBE0, while HISS's scattered by 12%. For 24 of bare vacancies, the root mean square difference was 5% in HSE06 and DD-PBE0, 10% in r²SCAN and 14% in HISS.", "lab_check": "We found no measured barrier or rate that is known to be this defect's, so these values are unchecked. Models of films' anneals and transistors' drift that were built on like calculations have missed their tests against measurements.", "cell": {"atoms": "Ga36 Zn36 O90", "side_Å": 12.69, "film's_density_g/cm³": 5.17}, "site": "cell 7, site 87 (GaZn2), an O that was chosen at random, apart from its cell's others", "charges": [{"charge": "+1", "start": {"vacant_O_site_in_the_perfect_film": {"its_metals_(and_how_many_O_each_has)": "Ga at 1.80 Å (4 O), Zn at 1.85 Å (4 O), Zn at 1.96 Å (4 O)", "Bader_charge_e": -1.3, "electron's_potential_energy_over_the_mean_at_O_eV": 0.11}, "hydrogen_is": "H on metal", "hydrogen": [{"nearest_O_Å": 2.638, "its_metals": "Zn at 1.58 Å (3 O), Zn at 1.78 Å (4 O)", "Bader_charge_e": -0.4}]}, "search": "52 relaxations at neighbouring places, 28 NEBs and 35 saddles", "hops": [{"hop": "from H on metal to a hydroxyl", "saddles_on_the_way": 2, "H_moves_Å": [2.54], "film's_change": {"furthest_move": "Ga by 1.42 Å", "move_over_0.5_Å": "1 Ga, 5 O and 3 Zn", "bonds_broken": "3 Ga–O and 4 Zn–O", "bonds_made": "5 Zn–O"}, "saddle": {"its_unstable_mode_moves_most": "H", "hydrogen": [{"nearest_O_Å": 1.444, "next_O_Å": 2.64, "between_those_O_Å": 2.71, "nearest_O's_metals": "Ga at 1.88 Å (4 O), Ga at 1.90 Å (4 O), Zn at 2.24 Å (5 O)", "its_metals": "Ga at 1.82 Å (3 O), Zn at 1.97 Å (3 O)", "Bader_charge_e": -0.01}], "atoms_within_3.5_Å_of_the_moving_H_xyz": "H 0.00 0.00 0.00; O 0.33 -1.38 0.28; Ga -0.05 0.67 -1.69; Zn -0.95 1.66 0.47; Zn 1.11 -0.42 2.15; Ga -0.76 -2.13 -1.04; O -0.03 -1.12 -2.39; Ga 2.10 -1.96 -0.09; O 1.62 0.90 -2.41; O 2.74 -0.75 1.10; O -0.67 -0.55 2.93; O -2.86 1.24 -0.05; O -2.51 -1.92 -0.67; O -1.34 1.70 -2.53; O -1.27 2.23 2.31; O 2.11 1.45 2.39", "imaginary_wavenumber_cm⁻¹": 1169}, "end": {"hydrogen_is": "a hydroxyl", "hydrogen": [{"nearest_O_Å": 0.979, "next_O_Å": 1.87, "between_those_O_Å": 2.83, "nearest_O's_metals": "Ga at 1.91 Å (4 O), Ga at 1.94 Å (4 O)", "Bader_charge_e": 0.63}], "trapped_electrons": {"of_the_highest_filled_level": "Ga with 3 O has 23% (and gains 0.73 e), Zn with 3 O has 22% (and gains 0.45 e)", "closest_of_those_metals": "Ga–Zn at 2.35 Å, against 3.01 in the perfect film"}}, "end_over_the_start_eV": {"r²SCAN": 0.01, "HSE06": -0.1, "DD-PBE0": -0.13, "HISS": -0.22, "HSE06, relaxed": -0.11}, "barrier_eV": {"r²SCAN": 0.93, "HSE06": 0.93, "DD-PBE0": 0.97, "HISS": 1.06, "HSE06, relaxed": 0.93}, "barrier's_range_across_methods": {"eV": 0.14, "percent_of_their_mean": 14}, "zero-point_change_eV": -0.05, "rates": {"100 °C": {"prefactor_THz": 58.0, "log10_of_the_rate_per_second": {"r²SCAN": 1.3, "HSE06": 1.2, "DD-PBE0": 0.6, "HISS": -0.6, "HSE06, relaxed": 1.2}, "range_in_decades": 1.9, "H's_rate_over_D's": 3.3}, "250 °C": {"prefactor_THz": 24.0, "log10_of_the_rate_per_second": {"r²SCAN": 4.5, "HSE06": 4.4, "DD-PBE0": 4.0, "HISS": 3.1, "HSE06, relaxed": 4.4}, "range_in_decades": 1.3, "H's_rate_over_D's": 2.1}, "400 °C": {"prefactor_THz": 17.0, "log10_of_the_rate_per_second": {"r²SCAN": 6.3, "HSE06": 6.3, "DD-PBE0": 6.0, "HISS": 5.3, "HSE06, relaxed": 6.3}, "range_in_decades": 1.0, "H's_rate_over_D's": 1.8}}}, {"hop": "from H on metal to a hydroxyl", "saddles_on_the_way": 2, "H_moves_Å": [1.9], "film's_change": {"furthest_move": "Ga by 1.43 Å", "move_over_0.5_Å": "1 Ga, 5 O and 1 Zn", "bonds_broken": "3 Ga–O and 4 Zn–O", "bonds_made": "4 Zn–O"}, "saddle": {"its_unstable_mode_moves_most": "H", "hydrogen": [{"nearest_O_Å": 1.489, "its_metals": "Zn at 1.77 Å (3 O), Ga at 2.06 Å (3 O)", "Bader_charge_e": 0.01}], "atoms_within_3.5_Å_of_the_moving_H_xyz": "H 0.00 0.00 0.00; O 0.96 0.17 1.13; Zn -1.72 0.41 0.14; Ga -0.67 -0.58 -1.86; Zn 0.29 -1.84 1.55; Ga 2.63 -0.44 0.40; O -1.51 2.47 -0.08; O 0.93 -0.42 -2.76; O -2.08 0.92 1.97; Zn 0.97 1.82 2.30; O 2.10 -2.18 0.68; O -0.27 -3.13 0.12; Zn 0.27 3.23 -0.50; O 0.83 2.35 -2.14; O 3.06 0.74 -0.98; Ga 2.07 1.02 -2.52; O -1.41 -1.90 2.53; O -2.02 0.32 -2.82", "imaginary_wavenumber_cm⁻¹": 1189}, "end": {"hydrogen_is": "a hydroxyl", "hydrogen": [{"nearest_O_Å": 0.969, "next_O_Å": 2.78, "between_those_O_Å": 3.57, "nearest_O's_metals": "Ga at 1.93 Å (4 O), Zn at 2.02 Å (4 O)", "Bader_charge_e": 0.54}], "trapped_electrons": {"in_a_bond_whose_level_is_mixed_with_r²SCAN's_highest_valence_state,_or_lies_under_it": "Ga with 3 O (and gains 0.63 e), Zn with 3 O (and gains 0.46 e)", "closest_of_those_metals": "Ga–Zn at 2.44 Å, against 3.01 in the perfect film"}}, "end_over_the_start_eV": {"r²SCAN": 0.06, "HSE06": -0.06, "DD-PBE0": -0.09, "HISS": -0.17, "HSE06, relaxed": -0.06}, "barrier_eV": {"r²SCAN": 1.15, "HSE06": 1.18, "DD-PBE0": 1.19, "HISS": 1.21, "HSE06, relaxed": 1.17}, "barrier's_range_across_methods": {"eV": 0.06, "percent_of_their_mean": 5}, "zero-point_change_eV": 0.0, "rates": {"100 °C": {"prefactor_THz": 4.6, "log10_of_the_rate_per_second": {"r²SCAN": -2.9, "HSE06": -3.2, "DD-PBE0": -3.5, "HISS": -3.7, "HSE06, relaxed": -3.2}, "range_in_decades": 0.8, "H's_rate_over_D's": 3.6}, "250 °C": {"prefactor_THz": 2.2, "log10_of_the_rate_per_second": {"r²SCAN": 1.3, "HSE06": 1.0, "DD-PBE0": 0.8, "HISS": 0.7, "HSE06, relaxed": 1.1}, "range_in_decades": 0.6, "H's_rate_over_D's": 2.2}, "400 °C": {"prefactor_THz": 1.7, "log10_of_the_rate_per_second": {"r²SCAN": 3.6, "HSE06": 3.4, "DD-PBE0": 3.3, "HISS": 3.2, "HSE06, relaxed": 3.5}, "range_in_decades": 0.4, "H's_rate_over_D's": 1.8}}}, {"hop": "H moves among the metals", "saddles_on_the_way": 1, "H_moves_Å": [3.05], "film's_change": {"furthest_move": "O by 1.47 Å", "move_over_0.5_Å": "1 O and 2 Zn", "bonds_broken": "1 Zn–O", "bonds_made": "1 Zn–O"}, "saddle": {"its_unstable_mode_moves_most": "O", "hydrogen": [{"nearest_O_Å": 2.175, "its_metals": "Zn at 1.63 Å (3 O), Zn at 1.66 Å (3 O)", "Bader_charge_e": -0.36}], "moving_O's_metals": "Ga at 1.82 Å (4 O), Zn at 1.87 Å (4 O), Zn at 1.99 Å (3 O)", "atoms_within_3.5_Å_of_the_moving_O_xyz": "O 0.00 0.00 0.00; Ga -0.80 0.24 1.62; Zn 1.49 0.62 -0.93; Zn -0.97 -1.71 -0.31; H -0.88 -1.16 -1.83; O -1.15 -1.65 1.62; Zn -1.75 0.24 -2.05; O 2.56 0.78 0.80; O -2.25 1.29 1.25; Zn 2.03 -0.67 2.03; O 0.55 0.57 2.84; O 0.96 2.52 -1.55; O 1.78 -0.36 -2.63; Zn 1.65 2.09 2.11; O 0.45 3.24 1.21", "imaginary_wavenumber_cm⁻¹": 134}, "end": {"hydrogen_is": "H on metal", "hydrogen": [{"nearest_O_Å": 2.276, "its_metals": "Zn at 1.56 Å (3 O), Zn at 1.69 Å (3 O)", "Bader_charge_e": -0.41}]}, "end_over_the_start_eV": {"r²SCAN": 1.87, "HSE06": 1.89, "DD-PBE0": 1.91, "HISS": 2.02, "HSE06, relaxed": 1.89}, "barrier_eV": {"r²SCAN": 2.39, "HSE06": 2.4, "DD-PBE0": 2.41, "HISS": 2.48, "HSE06, relaxed": 2.4}, "barrier's_range_across_methods": {"eV": 0.09, "percent_of_their_mean": 4}, "zero-point_change_eV": 0.03, "rates": {"100 °C": {"prefactor_THz": 2.0, "log10_of_the_rate_per_second": {"r²SCAN": -19.9, "HSE06": -20.1, "DD-PBE0": -20.2, "HISS": -21.2, "HSE06, relaxed": -20.1}, "range_in_decades": 1.2, "H's_rate_over_D's": 0.9}, "250 °C": {"prefactor_THz": 2.6, "log10_of_the_rate_per_second": {"r²SCAN": -10.6, "HSE06": -10.7, "DD-PBE0": -10.8, "HISS": -11.5, "HSE06, relaxed": -10.7}, "range_in_decades": 0.9, "H's_rate_over_D's": 0.9}, "400 °C": {"prefactor_THz": 2.9, "log10_of_the_rate_per_second": {"r²SCAN": -5.4, "HSE06": -5.5, "DD-PBE0": -5.6, "HISS": -6.1, "HSE06, relaxed": -5.5}, "range_in_decades": 0.7, "H's_rate_over_D's": 1.0}}}]}], "note_on_the_runs": "A run of rough relaxations has up to four, with the time of all and the steps of the longest.", "run_times": ["rough r²SCAN relaxations of a search, in our DFT code, 18 runs (162 atoms): 337 to 1,144 s each on 4 vCPUs (AMD EPYC, Intel Xeon).", "rough r²SCAN bands, with their saddles and descents, in our DFT code, 28 runs (162 atoms): 277 to 5,406 s each on 4 vCPUs (AMD EPYC, Intel Xeon).", "r²SCAN saddle search and single point, in our DFT code, 3 runs (162 atoms): 410 to 685 s each on 8 vCPUs (Intel Xeon).", "single points in HSE06, DD-PBE0, HISS, with the search for lower states, in our DFT code, 6 runs (162 atoms): 39 to 82 s each on one H100.", "HSE06 saddle search and single point, in our DFT code, 3 runs (162 atoms): 24 to 30 s each on one H100.", "r²SCAN relaxation and single point, in our DFT code, 3 runs (162 atoms): 119 to 241 s each on 8 vCPUs (AMD EPYC, Intel Xeon).", "HSE06 relaxation and single point, in our DFT code, 3 runs (162 atoms): 23 to 27 s each on one H100.", "the whole cell's rough r²SCAN force constants, by finite differences, in our DFT code, 4 runs (162 atoms): 177 to 223 s each on one H100."]}